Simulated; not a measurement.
{"formula": "Sc5Sb4Te", "space_group": "I4/m", "property": "plasma frequency and Fermi velocity", "method": {"name": "r²SCAN+rVV10", "program": "Our DFT code and BoltzTraP2 26.3.1", "known_error": "In our tests on 28 metals, its plasma frequencies missed the measured ones by 13% in the median and were mostly too high, most of all in the magnets Fe and FeSn, at 1.7 and 2.6 times the measured."}, "notes": ["BoltzTraP2 interpolated the bands from 352 irreducible k-points. The sums over the Fermi surface are at 300 K, without spin–orbit coupling. The plasma frequency is Drude's, unscreened. All electrons are taken to have one mean free path λ, which isn't calculated. Correlations that make electrons heavier are left out."], "values": {"plasma_frequency_eV": 3.16, "rms_fermi_velocity_1e5_m_per_s": 6.15, "resistivity_times_mean_free_path_1e-16_ohm_m2": 30.7, "lowest_plasma_frequency_eV": 3.12, "highest_plasma_frequency_eV": 3.25, "resistivity_times_mean_free_path_along_best_axis_1e-16_ohm_m2": 29.0, "resistivity_times_mean_free_path_along_worst_axis_1e-16_ohm_m2": 31.6}, "structure": {"cell": {"a": 9.265, "c": 5.855}, "sites": [["Sc", "2a", 0, 0, 0], ["Sc", "8h", 0.194, 0.3985, 0], ["Sb", "8h", 0.1018, 0.7014, 0], ["Te", "2b", 0, 0, 0.5]], "relaxed_in": "r²SCAN+rVV10", "starting_structure": "a guess, made by putting other elements into another crystal's structure, and relaxing or resizing it with learned potentials"}, "ground_state": {"method": "r²SCAN+rVV10", "program": "our DFT code", "energy_above_hull_meV_per_atom": 2, "magnetic_order": "none"}, "notes_on_the_results": {"notes": ["The plasma frequency is 3.12 eV in the ab plane and 3.25 along c, with a root mean square of 3.16. On their own k-mesh, these sums have 0.25 states per eV and atom at the Fermi level.", "The resistivity times λ is 31.6 × 10⁻¹⁶ Ω m² in the ab plane and 29.0 along c, with a harmonic mean of 30.7.", "The remaining notes are on the crystal's structure and ground state.", "An estimate puts this formula's other structure higher. It rests on a stored DFT result in VASP's r²SCAN, shifted by a fit to the scale of our DFT code's r²SCAN+rVV10. Only the shift depends on a structure that a learned potential relaxed."]}, "run_times": {"this_property": ["Our DFT code, r²SCAN+rVV10 single point with band energies, 5 runs (10 atoms, 180 k-points): from 8 s (bands at 50 k-points) to 18 s (bands at 352 k-points) on 16 vCPUs (AMD EPYC), summing to 69 s.", "BoltzTraP2, band interpolation and Boltzmann transport, 3 runs (10 atoms, 8 bands): from 4 s (50 irreducible k-points) to 5 s (352 irreducible k-points) on 4 vCPUs (AMD EPYC), summing to 14 s.", "Together these used 19 vCPU-minutes."]}}